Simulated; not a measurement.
{"material": "Im-3m Ta(100) on Fm-3m MgO(100)", "family": "metals on semiconductors and insulators", "design": {"substrate": "MgO", "film": "Ta", "fit": 1}, "method": "One abrupt interface between two stoichiometric slabs in vacuum, at 0 K, with the film strained to the substrate. Each crystal was relaxed beforehand in r²SCAN+rVV10 in VASP. The learned potential PET-MAD ranked its faces and endings, and with D3 chose the arrangement, and but for a ferromagnet set the film's thinning and inner displacements and each slab's far face, which DFT holds as they are. r²SCAN+rVV10 in our DFT code (PAW, 480 eV, dipole correction) relaxed up to 6 Å on each side of the interface, and the same atoms of each slab alone, for up to three pairs of endings. The values are those of the pair with the highest work of separation less what its two cuts cost in the potential. Band edges are those of the unstrained bulk crystals in HSE06, plus any spin–orbit shift from r²SCAN in VASP, lined up by the atoms' potentials in each slab's middle, and followed to the interface along any field there.", "check_against_measurements": {"summary": "The barriers were compared with published measurements on 249 pairs, whatever face was measured and with a pair's two barriers related by its measured gap, and were 0.45 eV off for electrons and 0.53 for holes (root mean square), with the largest misses on wide gaps. Their differences between two substrates under one metal beat predicting none, though for electrons only narrowly without the gaps of over 5 eV, but those between two metals on one substrate didn't: they were 0.44 eV off against 0.38, though 70% of those measured at 0.2 eV or more had the right sign. The works were compared with those of 62 pairs, mostly from liquid drops on ceramics or glass and then raised by 28% (the median by which the solid metals' calculated surface energies exceed their liquids' measured surface tensions), and were 0.76 J/m² too high on average, most of all on nitrides, SiC and diamond, and their differences were worse than predicting none (1.04 against 0.54 J/m²). The dipole is unchecked. Where two metals' barriers were calculated to differ by 0.65 eV or more, the measured difference was typically a third of that, so a ranking of metals is the calculation's, and may not hold in real contacts. The 25 electron barriers that were calculated at 0.6 eV or less, with 1.5 eV or more for holes, were 0.5 eV too low on average. About a fifth of the library was added after this comparison: most of its magnets, ordered alloys and semimetals, every crystal of over 24 atoms, and those with Pr, Nd or a noble gas. Eleven electron barriers with those metals, seven of them Cr's, were then 0.77 eV off, or 0.43 without Cr on BN, which was 2.2 eV too low. Three more were stopped unfinished.", "properties": {"electron barrier": {"bar": "missed, with an error in a change of substrate of 0.63 eV, against a bar of 0.40 and 1.31 for predicting no change", "least_change_taken_as_resolved": "0.65 eV"}, "hole barrier": {"bar": "missed, with an error in a change of substrate of 0.80 eV, against a bar of 0.40 and 1.71 for predicting no change", "least_change_taken_as_resolved": "0.8 eV"}}, "failed": {"a barrier's change between two metals on one substrate": "an error of 0.44 eV, against a bar of 0.40 and 0.38 for predicting no change", "work of separation": "an error in a change of 1.04 J/m², against a bar of 0.45 and 0.54 for predicting no change"}}, "known_limit": "Against measurements of liquid metals on crystals with a gap, this method's works of separation did worse than predicting no change. They are those of ideal, clean faces, and can be many times the measured ones, above all on diamond, SiC and nitrides. Our DFT code often warns that a k-mesh, which is shifted off Γ, lacks the crystal's symmetry. For 107 bulk crystals with that warning, the HSE06 gaps were within 0.1 eV of VASP's. Its effect on the slabs is untested.", "warnings": ["Nothing tests whether the two crystals would react, or whether this interface could be grown. Other faces, endings or oxygen contents can give very different values."], "caution": "Some of these results are doubtful; see the notes after them.", "substrate": {"formula": "MgO", "space_group": "Fm-3m", "lattice_lengths_A": [4.185, 4.185, 4.185], "face": "(100)", "cells_in_the_ending": 1, "outer_planes_before_relaxing": "MgO, MgO at 2.1 Å", "hse06_gap_eV": 6.69, "spin_orbit_coupling_included": false, "bare_ionisation_energy_eV": 6.3, "bare_electron_affinity_eV": -0.39}, "film": {"formula": "Ta", "space_group": "Im-3m", "lattice_lengths_A": [3.294, 3.294, 3.294], "face": "(100)", "cells_in_the_ending": 1, "outer_planes_before_relaxing": "Ta, Ta at 1.6 Å", "bare_work_function_eV": 3.92}, "fit": "4 cells of Ta(100) on 5 of MgO(100), with [010] along [01-3], in 43.8 Å² and 118 atoms; the film is strained by +0.4% and +0.4% in the plane and −0.5% along its normal", "values": {"electron_barrier_eV": 1.9, "hole_barrier_eV": 4.8, "work_of_separation_J_per_m2": 0.91, "shortest_distance_across_A": 2.44, "interface_dipole_eV": 2.42}, "standard_errors": {}, "definitions": {"electron_barrier_eV": "The substrate's conduction edge less the Fermi level.", "hole_barrier_eV": "The Fermi level less the substrate's valence edge.", "work_of_separation_J_per_m2": "The energy to part the interface into two relaxed slabs, with the film still strained.", "shortest_distance_across_A": "The shortest distance between an atom of the substrate and one of the film.", "interface_dipole_eV": "How far joining raises the film's levels against the substrate's, from where a common vacuum level puts them."}, "search": ["the learned potential PET-MAD, with D3's dispersion, relaxed 32 placings, and has a work of separation of 1.15 J/m² for this one", "MgO ends, before relaxing and in one cell of its face, in MgO, MgO at 2.1 Å"], "other_endings": [], "bonding": "shortest distance across 2.44 Å (Ta–O, the film's atom first); contacts within 1.17 times their covalent radii and 0.7 Å of both atoms' shortest: Ta–O 9.1 per nm² at 2.44–2.47 Å, Ta–Mg 18.3 per nm² at 2.81–3.60 Å", "structure": {"cell_A": [[2.959, 5.918, 0.0], [-5.918, 2.959, 0.0], [0.0, 0.0, 43.2]], "symbols": "Mg O Mg O Mg O Mg O Mg O Mg O Mg O Mg O Mg O Mg O Mg O Mg O Mg O Mg O Mg O Mg O Mg O Mg O Mg O Mg O Mg O Mg O Mg O Mg O Mg O Mg O Mg O Mg O Mg O Mg O Mg O Mg O Mg O Mg O Mg O Mg O Mg O Mg O Mg O Mg O Mg O Mg O Mg O Mg O Mg O Ta Ta Ta Ta Ta Ta Ta Ta Ta Ta Ta Ta Ta Ta Ta Ta Ta Ta Ta Ta Ta Ta Ta Ta Ta Ta Ta Ta", "substrate_atoms": 90, "positions_from_the_learned_potential_A": [[-2.96, 2.96, 7.21], [-1.48, 4.44, 7.19], [-1.48, 4.44, 9.3], [-2.96, 2.96, 9.31], [-0.0, 5.92, 11.39], [-1.48, 4.44, 11.41], [-1.48, 4.44, 13.49], [-2.96, 5.92, 13.49], [-2.96, 2.96, 15.58], [-1.48, 4.44, 15.58], [-1.48, 4.44, 17.68], [-0.0, 2.96, 17.68], [-2.96, 2.96, 19.77], [-1.47, 4.43, 19.76], [-1.48, 4.4, 21.87], [-2.96, 2.96, 21.89], [-2.95, 2.96, 24.23], [-1.42, 4.38, 23.99], [-2.96, 5.92, 7.21], [-1.48, 7.4, 7.19], [-1.48, 7.4, 9.3], [-2.96, 5.92, 9.31], [-2.96, 2.96, 11.39], [-1.48, 7.4, 11.41], [-1.48, 7.4, 13.49], [-2.96, 8.88, 13.49], [-2.96, 5.92, 15.58], [-1.48, 7.4, 15.58], [-1.48, 7.4, 17.68], [-0.0, 5.92, 17.68], [-2.95, 5.92, 19.77], [-1.48, 7.41, 19.77], [-1.47, 7.43, 21.87], [-2.93, 5.91, 21.84], [-2.92, 5.99, 23.9], [-1.53, 7.46, 24.0], [2.96, 5.92, 7.21], [-4.44, 4.44, 7.19], [-4.44, 4.44, 9.3], [2.96, 5.92, 9.31], [-2.96, 5.92, 11.39], [-4.44, 4.44, 11.41], [-4.44, 4.44, 13.49], [0.0, 2.96, 13.49], [0.0, 0.0, 15.58], [-4.44, 4.44, 15.58], [-4.44, 4.44, 17.68], [-2.96, 2.96, 17.68], [0.0, 0.01, 19.77], [-4.43, 4.44, 19.76], [-4.41, 4.43, 21.87], [0.01, 0.04, 21.86], [2.89, 5.94, 23.97], [-4.36, 4.52, 24.09], [-0.0, 2.96, 7.21], [1.48, 4.44, 7.19], [1.48, 4.44, 9.3], [-0.0, 2.96, 9.31], [2.96, 5.92, 11.39], [1.48, 4.44, 11.41], [1.48, 4.44, 13.49], [0.0, 5.92, 13.49], [0.0, 2.96, 15.58], [1.48, 4.44, 15.58], [1.48, 4.44, 17.68], [-2.96, 5.92, 17.68], [-0.0, 2.95, 19.77], [1.48, 4.44, 19.77], [1.48, 4.44, 21.82], [-0.0, 2.92, 21.86], [0.07, 2.94, 23.97], [1.48, 4.44, 23.78], [-0.0, 5.92, 7.21], [-1.48, 1.48, 7.19], [-1.48, 1.48, 9.3], [-0.0, 5.92, 9.31], [-0.0, 2.96, 11.39], [-1.48, 1.48, 11.41], [-1.48, 1.48, 13.49], [-2.96, 2.96, 13.49], [0.0, 5.92, 15.58], [-1.48, 1.48, 15.58], [-1.48, 1.48, 17.68], [2.96, 5.92, 17.68], [-0.01, 5.92, 19.77], [-1.49, 1.48, 19.77], [-1.5, 1.48, 21.87], [-0.03, 5.93, 21.85], [-0.02, 5.84, 23.91], [-1.54, 1.41, 24.06], [-2.23, 8.13, 36.01], [-2.97, 2.95, 34.58], [-2.22, 8.13, 32.92], [-2.96, 2.96, 31.25], [-2.21, 8.13, 29.64], [-2.96, 2.95, 27.77], [-2.13, 7.69, 26.36], [-3.71, 5.17, 36.01], [-1.49, 5.91, 34.58], [-3.7, 5.17, 32.92], [-1.48, 5.91, 31.25], [-3.77, 5.13, 29.63], [-1.48, 5.91, 28.11], [-3.89, 5.14, 26.38], [0.73, 6.65, 36.01], [-0.01, 1.47, 34.58], [0.74, 6.65, 32.92], [-0.0, 1.48, 31.25], [0.8, 6.69, 29.63], [-0.0, 1.48, 27.9], [0.93, 6.69, 26.4], [-0.75, 3.69, 36.01], [1.47, 4.43, 34.58], [-0.74, 3.69, 32.92], [1.48, 4.44, 31.25], [-0.76, 3.7, 29.63], [1.48, 4.43, 27.96], [-0.85, 4.12, 26.38]], "relaxed_positions_A": [[-2.96, 2.96, 7.21], [-1.48, 4.44, 7.19], [-1.48, 4.44, 9.3], [-2.96, 2.96, 9.31], [-0.0, 5.92, 11.39], [-1.48, 4.44, 11.41], [-1.48, 4.44, 13.49], [-2.96, 5.92, 13.49], [-2.96, 2.96, 15.58], [-1.48, 4.44, 15.58], [-1.48, 4.44, 17.68], [0.0, 2.96, 17.68], [-2.96, 2.96, 19.77], [-1.48, 4.43, 19.78], [-1.48, 4.41, 21.89], [-2.96, 2.96, 21.91], [-2.96, 2.96, 24.24], [-1.41, 4.37, 24.07], [-2.96, 5.92, 7.21], [-1.48, 7.4, 7.19], [-1.48, 7.4, 9.3], [-2.96, 5.92, 9.31], [-2.96, 2.96, 11.39], [-1.48, 7.4, 11.41], [-1.48, 7.4, 13.49], [-2.96, 8.88, 13.49], [-2.96, 5.92, 15.58], [-1.48, 7.4, 15.58], [-1.48, 7.4, 17.68], [0.0, 5.92, 17.68], [-2.95, 5.92, 19.78], [-1.48, 7.41, 19.78], [-1.48, 7.43, 21.89], [-2.92, 5.91, 21.88], [-2.92, 5.98, 23.95], [-1.54, 7.47, 24.07], [2.96, 5.92, 7.21], [-4.44, 4.44, 7.19], [-4.44, 4.44, 9.3], [2.96, 5.92, 9.31], [-2.96, 5.92, 11.39], [-4.44, 4.44, 11.41], [-4.44, 4.44, 13.49], [0.0, 2.96, 13.49], [0.0, 0.0, 15.58], [-4.44, 4.44, 15.58], [-4.44, 4.44, 17.68], [-2.96, 2.96, 17.68], [0.0, 0.01, 19.78], [-4.43, 4.44, 19.78], [-4.41, 4.43, 21.89], [0.01, 0.03, 21.87], [2.9, 5.96, 23.94], [-4.38, 4.5, 24.06], [-0.0, 2.96, 7.21], [1.48, 4.44, 7.19], [1.48, 4.44, 9.3], [-0.0, 2.96, 9.31], [2.96, 5.92, 11.39], [1.48, 4.44, 11.41], [1.48, 4.44, 13.49], [0.0, 5.92, 13.49], [0.0, 2.96, 15.58], [1.48, 4.44, 15.58], [1.48, 4.44, 17.68], [-2.96, 5.92, 17.68], [-0.0, 2.95, 19.78], [1.48, 4.44, 19.78], [1.48, 4.44, 21.84], [-0.01, 2.93, 21.87], [0.06, 2.92, 23.94], [1.48, 4.44, 23.82], [-0.0, 5.92, 7.21], [-1.48, 1.48, 7.19], [-1.48, 1.48, 9.3], [-0.0, 5.92, 9.31], [-0.0, 2.96, 11.39], [-1.48, 1.48, 11.41], [-1.48, 1.48, 13.49], [-2.96, 2.96, 13.49], [0.0, 5.92, 15.58], [-1.48, 1.48, 15.58], [-1.48, 1.48, 17.68], [2.96, 5.92, 17.68], [-0.01, 5.92, 19.78], [-1.49, 1.48, 19.78], [-1.51, 1.48, 21.89], [-0.03, 5.93, 21.88], [-0.03, 5.86, 23.95], [-1.54, 1.42, 24.06], [-2.23, 8.13, 36.03], [-2.97, 2.96, 34.61], [-2.22, 8.13, 32.95], [-2.96, 2.96, 31.28], [-2.19, 8.12, 29.64], [-2.96, 2.96, 27.84], [-2.21, 7.81, 26.4], [-3.71, 5.18, 36.03], [-1.49, 5.91, 34.61], [-3.7, 5.18, 32.95], [-1.48, 5.92, 31.28], [-3.71, 5.15, 29.64], [-1.48, 5.92, 28.02], [-4.05, 5.16, 26.4], [0.73, 6.65, 36.03], [-0.01, 1.48, 34.61], [0.74, 6.66, 32.95], [-0.0, 1.48, 31.28], [0.75, 6.68, 29.64], [-0.0, 1.48, 28.04], [1.08, 6.68, 26.41], [-0.75, 3.7, 36.03], [1.47, 4.43, 34.61], [-0.74, 3.7, 32.95], [1.48, 4.44, 31.28], [-0.77, 3.72, 29.64], [1.48, 4.44, 28.03], [-0.76, 4.02, 26.4]], "largest_force_eV_per_A": 0.064}, "notes_on_the_results": {"warnings": ["The slab of MgO carries a field, by which its levels are put 0.18 eV lower at the interface than in its middle. The values are less sure for that."]}, "run_times": ["structure search with the learned potential PET-MAD and D3 (118 atoms): 100 s on 16 vCPUs (AMD EPYC).", "r²SCAN+rVV10 potentials and edges of a bulk crystal in our DFT code (2 atoms): 6 s on 16 vCPUs (Intel Xeon).", "HSE06 band edges of a bulk crystal in our DFT code (2 atoms): 4 s on 16 vCPUs (AMD EPYC).", "r²SCAN+rVV10 relaxation of a slab in our DFT code, 3 runs (28 to 118 atoms): 22 to 1,604 s each on 16 vCPUs (AMD EPYC, Intel Xeon).", "r²SCAN+rVV10 single point of a slab in our DFT code, 3 runs (28 to 118 atoms): 22 to 363 s each on 16 vCPUs (AMD EPYC)."]}